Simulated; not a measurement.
{"formula": "Ge2S3", "space_group": "Pnma", "property": "Seebeck coefficient against doping and temperature", "of": {"carriers": "electrons"}, "method": {"name": "Boltzmann equation at a constant relaxation time, on HSE06's bands with spin–orbit coupling, as our own script fitted them to its levels and r²SCAN's", "program": "The DFT code and BoltzTraP2 26.3.1", "known_error": "In our tests on 16 doped crystals with gaps under 1 eV in r²SCAN, it missed 66 measured coefficients by 20 μV/K in the median, and nine in ten by under 70. Our checks add no k-points between the lines that a note describes, so a value can occasionally be off by several times what they show, above all where many bands cross near an edge, as in a supercell."}, "notes": ["Each mass is that of one parabolic band with as many electrons and the same conductivity or Seebeck coefficient. Those are of the electrons alone, and count the undoped crystal's own among them.", "The values without an axis are for grains of all orientations side by side.", "While one sign of carrier conducts, the coefficient depends on how the relaxation time changes with energy, and not on its length. The second set of values has scattering in proportion to the density of states, which in doped crystals missed measurements by more, nearly always falling short, and sometimes had the wrong sign.", "The highest power factor is sought among the dopings of 10¹⁷ to 10²¹ per cm³ that give the coefficient the carriers' own sign, and leave the Fermi level within 0.5 eV of the gap.", "Doping only moves the Fermi level in the static crystal's bands, which is crude at 10²¹ per cm³. Phonon drag and polarons are left out, and whether the crystal can be so doped or so heated isn't calculated."], "caution": "Some of these results are doubtful; see the notes after them.", "structure": {"cell": {"a": 8.741, "b": 3.472, "c": 13.639}, "sites": [["Ge", "4c", 0.0546, 0.25, 0.1631], ["Ge", "4c", 0.1523, 0.25, 0.5518], ["S", "4c", 0.025, 0.25, 0.3962], ["S", "4c", 0.1759, 0.25, -0.0011], ["S", "4c", 0.2664, 0.25, 0.709]], "relaxed_in": "r²SCAN+rVV10", "starting_structure": "a guess, made by putting other elements into another crystal's structure, and relaxing or resizing it with learned potentials"}, "values": {"net_doping_per_cm3": [1e+18, 1e+19, 1e+20, 1e+21], "seebeck_coefficient_microvolt_per_K": {"300 K": [-601, -402, -207, -50], "600 K": [-670, -472, -274, -91], "900 K": [-511, -506, -311, -120]}, "seebeck_coefficient_with_scattering_by_density_of_states_microvolt_per_K": {"300 K": [-580, -382, -187, -37], "600 K": [-645, -447, -250, -69], "900 K": [-358, -478, -286, -96]}, "seebeck_coefficient_by_axis_microvolt_per_K": {"a": {"300 K": [-600, -402, -205, -45], "600 K": [-664, -467, -269, -87], "900 K": [-208, -493, -306, -114]}, "b": {"300 K": [-596, -398, -203, -50], "600 K": [-668, -470, -273, -94], "900 K": [-601, -509, -313, -126]}, "c": {"300 K": [-614, -416, -220, -53], "600 K": [-678, -480, -282, -87], "900 K": [-539, -506, -310, -107]}}, "conductivity_over_relaxation_time_1e18_per_ohm_m_s": {"300 K": [0.046, 0.46, 4.6, 41], "600 K": [0.043, 0.43, 4.3, 39], "900 K": [0.056, 0.4, 4.0, 36]}, "conductivity_over_relaxation_time_by_axis_1e18_per_ohm_m_s": {"a": {"300 K": [0.021, 0.21, 2.1, 18], "600 K": [0.02, 0.2, 2.0, 17], "900 K": [0.033, 0.18, 1.8, 15]}, "b": {"300 K": [0.089, 0.89, 8.8, 76], "600 K": [0.082, 0.82, 8.1, 72], "900 K": [0.099, 0.76, 7.5, 68]}, "c": {"300 K": [0.027, 0.27, 2.8, 30], "600 K": [0.028, 0.28, 2.9, 27], "900 K": [0.037, 0.27, 2.7, 24]}}, "undoped_seebeck_coefficient_microvolt_per_K": {"600 K": -144, "900 K": -126}, "undoped_seebeck_coefficient_with_scattering_by_density_of_states_microvolt_per_K": {"600 K": 247, "900 K": 111}, "undoped_seebeck_coefficient_by_axis_microvolt_per_K": {"a": {"600 K": 456, "900 K": 303}, "b": {"600 K": -545, "900 K": -371}, "c": {"600 K": -198, "900 K": -197}}, "undoped_conductivity_over_relaxation_time_1e18_per_ohm_m_s": {"600 K": 0.00093, "900 K": 0.037}, "undoped_conductivity_over_relaxation_time_by_axis_1e18_per_ohm_m_s": {"a": {"600 K": 0.00091, "900 K": 0.034}, "b": {"600 K": 0.0013, "900 K": 0.054}, "c": {"600 K": 0.00058, "900 K": 0.023}}, "undoped_carriers_of_each_sign_per_cm3": {"600 K": 1.2e+16, "900 K": 5.2e+17}, "fermi_level_above_the_conduction_band_bottom_eV": {"300 K": [-0.12, -0.06, 0.01, 0.16], "600 K": [-0.29, -0.17, -0.04, 0.15], "900 K": [-0.46, -0.3, -0.11, 0.13]}, "conductivity_mass_in_electron_masses": {"300 K": [0.61, 0.61, 0.62, 0.69], "600 K": [0.65, 0.65, 0.65, 0.73], "900 K": [0.7, 0.7, 0.71, 0.79]}, "seebeck_mass_in_electron_masses": {"300 K": [2.3, 2.3, 2.2, 1.7], "600 K": [2.0, 2.0, 1.9, 1.6], "900 K": [1.8, 1.7, 1.7, 1.5]}, "highest_power_factor_over_relaxation_time_1e10_W_per_m_K2_s": {"300 K": 21, "600 K": 43, "900 K": 59}, "doping_at_that_power_factor_per_cm3": {"300 K": 2e+20, "600 K": 4e+20, "900 K": 5e+20}, "seebeck_coefficient_at_that_power_factor_microvolt_per_K": {"300 K": -160, "600 K": -166, "900 K": -175}, "gap_of_these_bands_eV": 0.99}, "ground_state": {"method": "r²SCAN+rVV10", "program": "dft", "energy_above_hull_meV_per_atom": 83, "magnetic_order": "none"}, "notes_on_the_results": {"notes": ["The bands are r²SCAN's, corrected by a fit to HSE06's own levels at 36 k-points. Near the edges the fit misses a point that is left out of it by about 4 meV, on average.", "The bands have a gap of 0.99 eV, against a gap of 0.55 eV in r²SCAN with spin–orbit coupling. HSE06 was made self-consistent on a thin k-mesh, which can widen a narrow gap by about 0.05 eV.", "The sums count the calculated bands' states within 1.2 eV of the band edges, with BoltzTraP2's limit on the Fermi function's argument (fd._FD_XMAX) set to 60. For the second set, our script finds the mean squared velocity at each energy in bins of 0.005 meV, on up to eight randomly shifted k-meshes.", "BoltzTraP2 interpolated the bands from 954 k-points that symmetry leaves distinct, and misses further points near the edges by about 2 meV. The crystal's lattice planes lie up to 13.6 Å apart, so each k-point near a band edge was put on a line of 16 across the zone, at right angles to those planes. As a check, the sums were repeated with lines of half as many, and with a Fourier series that is smoother from one line to the next, each time with other random shifts. That changes the given tables of Seebeck coefficients and conductivities by 3% or less, with a coefficient's size taken as at least 86 μV/K and at most 500.", "The undoped crystal's own electrons and holes change the coefficient by 10 μV/K or more up to 10¹⁸ per cm³ at 900 K, and the second set's often at heavier doping and lower temperature too. Those values hang on the gap, and on giving electrons and holes the same relaxation time.", "The undoped values hang on the gap, and the coefficient above all on the assumption that electrons and holes have the same relaxation time. At 600 and 900 K the two sets disagree even in its sign, so the bands alone don't settle it. At 600 K they hold only for a perfect crystal, since a real one's defects can outnumber so few carriers. At 300 K so few carriers cross the gap that they aren't given.", "The remaining notes are on the crystal's structure and ground state.", "At its size, the gap in r²SCAN+rVV10 is typically 20 to 40% too narrow, by our tests, and can be under half the real one."]}, "run_times": {"this_property": ["r²SCAN single point, 2 runs (20 atoms): 10 s (20 k-points) and 21 s (96 k-points) on 4 vCPUs.", "r²SCAN single point with band energies, 2 runs (20 atoms, 60 k-points): 8 s (bands at 26 k-points) and 14 s (bands at 85 k-points) on 16 vCPUs (AMD EPYC).", "r²SCAN single point with band energies (20 atoms, 60 k-points, bands at 7 k-points): 15 s on 4 vCPUs (AMD EPYC).", "r²SCAN+SOC single point with band energies, 8 runs (20 atoms, 60 k-points): from 13 s (bands at 4 k-points) to 86 s (bands at 84 k-points) on 16 vCPUs (AMD EPYC), summing to 5.8 min.", "Gaussian-process model of a hybrid's correction to the bands, 3 runs: 1 to 2 s each on 4 vCPUs (AMD EPYC), summing to 5 s.", "HSE06+SOC single point with band energies, 3 runs (20 atoms, 10 k-points, light settings): from 78 s to 3.1 min (both of those: bands at 9 k-points) on 32 vCPUs (AMD EPYC), summing to 6.0 min.", "r²SCAN+SOC single point with band energies, 8 runs (20 atoms, 60 k-points): from 83 s (bands at 83 k-points) to 4.7 min (bands at 82 k-points) on 16 vCPUs (Intel Xeon), summing to 20 min.", "BoltzTraP2, band interpolation and Boltzmann transport, 3 runs (20 atoms, 10 bands): from 9 s (500 irreducible k-points) to 22 s (954 irreducible k-points) on 4 vCPUs (Intel Xeon), summing to 48 s.", "Together these used 10 vCPU-hours."]}}